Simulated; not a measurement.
{"series": "Ordered monolayers: R–SH → RS* + H*; bare rutile TiO₂(110); 5.23 molecules per nm²", "what_changes": "the tail", "about": "These values are gathered from the members' own records, and the series may have further members that aren't given here. A pair of members is compared in the methods that have both. The methods disagree on it if two put it in opposite orders, each by more than any stated margin, and it's otherwise too close to tell if one is within that margin. Signs are counted likewise. A percentage is null where the mean size is within the margin. Agreement between methods doesn't show that they're right.", "quantities": [{"quantity": "the energy of the equation, per molecule, in eV", "methods_and_checks": ["Plane-wave PAW DFT in VASP 6.6.1, at 0 K with no vibrations. rev-vdW-DF2 relaxed the structures, and r²SCAN+rVV10, optB88-vdW and BEEF-vdW are single points on those. These calculations missed our marks against measured monolayers, as their changes of work function are off by 69 to 87%, mostly too negative, and their energies are unchecked. A second, harder search of 55 random layers found a packing over 0.1 eV lower for 3 of them, by up to 0.3 eV (16%). It moved their changes of work function, which depend strongly on the packing, by about 0.14 eV (12%) on average, and by up to 1.6 eV."], "members": [{"member": "R = ethyl", "note": "Not every molecule has a bond to the face, going by distances. Protons moved as it relaxed. In each cell the molecules have given 1 to the face, where by the equation they give 2. The values are of the relaxed structure.", "rev-vdW-DF2": -0.76, "r²SCAN+rVV10": -0.84, "optB88-vdW": -0.89}, {"member": "R = butyl", "note": "Not every molecule has a bond to the face, going by distances. Protons moved as it relaxed. In each cell the molecules have given 1 to the face, where by the equation they give 2. The values are of the relaxed structure.", "rev-vdW-DF2": -0.85, "r²SCAN+rVV10": -0.92, "optB88-vdW": -1.05, "BEEF-vdW": -0.55}, {"member": "R = phenyl", "note": "Not every molecule has a bond to the face, going by distances. Protons moved as it relaxed. In each cell the molecules have given 1 to the face, where by the equation they give 2. The values are of the relaxed structure.", "rev-vdW-DF2": -0.88, "r²SCAN+rVV10": -0.96, "optB88-vdW": -1.07, "BEEF-vdW": -0.59}, {"member": "R = benzyl", "note": "Not every molecule has a bond to the face, going by distances. Protons moved as it relaxed. In each cell the molecules have given 1 to the face, where by the equation they give 2. The values are of the relaxed structure.", "rev-vdW-DF2": -0.95, "r²SCAN+rVV10": -1.06, "optB88-vdW": -1.18, "BEEF-vdW": -0.5}, {"member": "R = octyl", "note": "Not every molecule has a bond to the face, going by distances. Protons moved as it relaxed. In each cell the molecules have given 1 to the face, where by the equation they give 2. The values are of the relaxed structure.", "rev-vdW-DF2": -1.21, "r²SCAN+rVV10": -1.27, "optB88-vdW": -1.55, "BEEF-vdW": -0.77}, {"member": "R = 11-aminoundecyl", "note": "Not every molecule has a bond to the face, going by distances. Protons moved as it relaxed. In each cell the molecules have given 1 to the face, where by the equation they give 2. The values are of the relaxed structure.", "rev-vdW-DF2": -1.6, "r²SCAN+rVV10": -1.68, "optB88-vdW": -2.07, "BEEF-vdW": -1.07}, {"member": "R = 11-hydroxyundecyl", "note": "Not every molecule has a bond to the face, going by distances. Protons moved as it relaxed. In each cell the molecules have given 1 to the face, where by the equation they give 2. The values are of the relaxed structure.", "rev-vdW-DF2": -1.57, "r²SCAN+rVV10": -1.65, "optB88-vdW": -2.04, "BEEF-vdW": -1.02}, {"member": "R = undec-10-enyl", "note": "Not every molecule has a bond to the face, going by distances. Protons moved as it relaxed. In each cell the molecules have given 1 to the face, where by the equation they give 2. The values are of the relaxed structure.", "rev-vdW-DF2": -1.41, "r²SCAN+rVV10": -1.49, "optB88-vdW": -1.85, "BEEF-vdW": -0.92}, {"member": "R = undecyl", "note": "Not every molecule has a bond to the face, going by distances. Protons moved as it relaxed. In each cell the molecules have given 1 to the face, where by the equation they give 2. The values are of the relaxed structure.", "rev-vdW-DF2": -1.47, "r²SCAN+rVV10": -1.54, "optB88-vdW": -1.93, "BEEF-vdW": -0.99}, {"member": "R = biphenyl-4-yl", "note": "Not every molecule has a bond to the face, going by distances. Protons moved as it relaxed. In each cell the molecules have given 1 to the face, where by the equation they give 2. The values are of the relaxed structure. The layer closes the slab's gap, so electrons pass between the molecules and the slab. These functionals' gaps are too small, so the change of work function may be far off: for a thiol on SnO₂ that transfer made about 1 eV (40%) of it.", "rev-vdW-DF2": -1.03, "r²SCAN+rVV10": -1.16, "optB88-vdW": -1.37}, {"member": "R = dodecyl", "note": "Not every molecule has a bond to the face, going by distances. Protons moved as it relaxed. In each cell the molecules have given 1 to the face, where by the equation they give 2. The values are of the relaxed structure.", "rev-vdW-DF2": -1.55, "r²SCAN+rVV10": -1.62, "optB88-vdW": -2.03, "BEEF-vdW": -1.02}, {"member": "R = octadecyl", "note": "Not every molecule has a bond to the face, going by distances. Protons moved as it relaxed. In each cell the molecules have given 1 to the face, where by the equation they give 2. The values are of the relaxed structure.", "rev-vdW-DF2": -2.08, "r²SCAN+rVV10": -2.14, "optB88-vdW": -2.78, "BEEF-vdW": -1.47}]}, {"quantity": "the change of work function, in eV", "methods_and_checks": ["Plane-wave PAW DFT in VASP 6.6.1, at 0 K with no vibrations. rev-vdW-DF2 relaxed the structures, and r²SCAN+rVV10, optB88-vdW and BEEF-vdW are single points on those. These calculations missed our marks against measured monolayers, as their changes of work function are off by 69 to 87%, mostly too negative, and their energies are unchecked. A second, harder search of 55 random layers found a packing over 0.1 eV lower for 3 of them, by up to 0.3 eV (16%). It moved their changes of work function, which depend strongly on the packing, by about 0.14 eV (12%) on average, and by up to 1.6 eV."], "members": [{"member": "R = ethyl", "note": "Not every molecule has a bond to the face, going by distances. Protons moved as it relaxed. In each cell the molecules have given 1 to the face, where by the equation they give 2. The values are of the relaxed structure.", "rev-vdW-DF2": -0.32, "r²SCAN+rVV10": -0.18, "optB88-vdW": -0.32, "BEEF-vdW": -0.25}, {"member": "R = butyl", "note": "Not every molecule has a bond to the face, going by distances. Protons moved as it relaxed. In each cell the molecules have given 1 to the face, where by the equation they give 2. The values are of the relaxed structure.", "rev-vdW-DF2": -0.97, "r²SCAN+rVV10": -0.91, "optB88-vdW": -0.97, "BEEF-vdW": -0.89}, {"member": "R = phenyl", "note": "Not every molecule has a bond to the face, going by distances. Protons moved as it relaxed. In each cell the molecules have given 1 to the face, where by the equation they give 2. The values are of the relaxed structure.", "rev-vdW-DF2": -0.62, "r²SCAN+rVV10": -0.57, "optB88-vdW": -0.63, "BEEF-vdW": -0.56}, {"member": "R = benzyl", "note": "Not every molecule has a bond to the face, going by distances. Protons moved as it relaxed. In each cell the molecules have given 1 to the face, where by the equation they give 2. The values are of the relaxed structure.", "rev-vdW-DF2": -1.58, "r²SCAN+rVV10": -1.55, "optB88-vdW": -1.59, "BEEF-vdW": -1.51}, {"member": "R = octyl", "note": "Not every molecule has a bond to the face, going by distances. Protons moved as it relaxed. In each cell the molecules have given 1 to the face, where by the equation they give 2. The values are of the relaxed structure.", "rev-vdW-DF2": -1.62, "r²SCAN+rVV10": -1.6, "optB88-vdW": -1.63, "BEEF-vdW": -1.55}, {"member": "R = 11-aminoundecyl", "note": "Not every molecule has a bond to the face, going by distances. Protons moved as it relaxed. In each cell the molecules have given 1 to the face, where by the equation they give 2. The values are of the relaxed structure.", "rev-vdW-DF2": -0.37, "r²SCAN+rVV10": -0.32, "optB88-vdW": -0.37, "BEEF-vdW": -0.31}, {"member": "R = 11-hydroxyundecyl", "note": "Not every molecule has a bond to the face, going by distances. Protons moved as it relaxed. In each cell the molecules have given 1 to the face, where by the equation they give 2. The values are of the relaxed structure.", "rev-vdW-DF2": 0.88, "r²SCAN+rVV10": 0.93, "optB88-vdW": 0.89, "BEEF-vdW": 0.95}, {"member": "R = undec-10-enyl", "note": "Not every molecule has a bond to the face, going by distances. Protons moved as it relaxed. In each cell the molecules have given 1 to the face, where by the equation they give 2. The values are of the relaxed structure.", "rev-vdW-DF2": -0.59, "r²SCAN+rVV10": -0.51, "optB88-vdW": -0.6, "BEEF-vdW": -0.53}, {"member": "R = undecyl", "note": "Not every molecule has a bond to the face, going by distances. Protons moved as it relaxed. In each cell the molecules have given 1 to the face, where by the equation they give 2. The values are of the relaxed structure.", "rev-vdW-DF2": -0.98, "r²SCAN+rVV10": -0.91, "optB88-vdW": -0.98, "BEEF-vdW": -0.91}, {"member": "R = biphenyl-4-yl", "note": "Not every molecule has a bond to the face, going by distances. Protons moved as it relaxed. In each cell the molecules have given 1 to the face, where by the equation they give 2. The values are of the relaxed structure. The layer closes the slab's gap, so electrons pass between the molecules and the slab. These functionals' gaps are too small, so the change of work function may be far off: for a thiol on SnO₂ that transfer made about 1 eV (40%) of it.", "rev-vdW-DF2": -0.88, "r²SCAN+rVV10": -0.71, "optB88-vdW": -0.89, "BEEF-vdW": -0.79}, {"member": "R = dodecyl", "note": "Not every molecule has a bond to the face, going by distances. Protons moved as it relaxed. In each cell the molecules have given 1 to the face, where by the equation they give 2. The values are of the relaxed structure.", "rev-vdW-DF2": -0.9, "r²SCAN+rVV10": -0.83, "optB88-vdW": -0.9, "BEEF-vdW": -0.82}, {"member": "R = octadecyl", "note": "Not every molecule has a bond to the face, going by distances. Protons moved as it relaxed. In each cell the molecules have given 1 to the face, where by the equation they give 2. The values are of the relaxed structure.", "rev-vdW-DF2": -0.92, "r²SCAN+rVV10": -0.86, "optB88-vdW": -0.92, "BEEF-vdW": -0.85}], "agreement": {"margin": 0.3, "all methods": {"on_each_member's_sign": {"agree": 11, "disagree": 0, "too_close_to_tell": 1}, "on_each_pair's_order": {"agree": 44, "disagree": 0, "too_close_to_tell": 22}}, "r²SCAN+rVV10 against rev-vdW-DF2": {"on_each_member's_sign": {"agree": 11, "disagree": 0, "too_close_to_tell": 1}, "on_each_pair's_order": {"agree": 45, "disagree": 0, "too_close_to_tell": 21}, "mean_difference": 0.0708, "mean_absolute_difference_as_percent_of_the_mean_size": 8.0, "mean_absolute_difference_in_changes_between_members_as_percent_of_their_mean_size": 6.6}, "optB88-vdW against rev-vdW-DF2": {"on_each_member's_sign": {"agree": 12, "disagree": 0}, "on_each_pair's_order": {"agree": 44, "disagree": 0, "too_close_to_tell": 22}, "mean_difference": -0.00333, "mean_absolute_difference_as_percent_of_the_mean_size": 0.6, "mean_absolute_difference_in_changes_between_members_as_percent_of_their_mean_size": 1.0}, "BEEF-vdW against rev-vdW-DF2": {"on_each_member's_sign": {"agree": 11, "disagree": 0, "too_close_to_tell": 1}, "on_each_pair's_order": {"agree": 44, "disagree": 0, "too_close_to_tell": 22}, "mean_difference": 0.0708, "mean_absolute_difference_as_percent_of_the_mean_size": 8.0, "mean_absolute_difference_in_changes_between_members_as_percent_of_their_mean_size": 1.4}}}]}